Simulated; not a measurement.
{"formula": "Sc12Pt6In", "space_group": "Im-3", "property": "Bader charges", "method": {"name": "r²SCAN, with Bader's analysis of the density", "program": "our DFT code", "known_error": "In our tests on over 100 crystals, our DFT code's and VASP's mean charges of an element differed by 0.01 e in the median, and by about 0.3 e at most, in perchlorates, where our DFT code's match a calculation with all the electrons."}, "notes": ["A Bader charge is not an oxidation state: in a salt it's usually smaller, and in an alloy it also counts how the atoms share the space.", "Our own script averages the atoms' charges, and gives any maximum of the density on a bond between two like atoms of a non-metal or metalloid to those atoms.", "Electrons between the atoms, as in an electride, count as an atom's unless the density has a maximum there.", "The values leave out spin–orbit coupling."], "caution": "The crystal's structure or ground state is in some doubt; see the notes after the results.", "values": {"mean_charges_e": {"Sc": 1.37, "Pt": -2.22, "In": -3.06}, "mean_basin_volumes_Å3": {"Sc": 14.1, "Pt": 31.3, "In": 46.9}}, "structure": {"cell": {"a": 9.312}, "sites": [["Sc", "24g", 0, 0.1802, 0.2935], ["Pt", "12e", 0.1452, 0, 0.5], ["In", "2a", 0, 0, 0]], "relaxed_in": "r²SCAN", "starting_structure": "a guess, made by putting other elements into a known structure and scaling its cell"}, "ground_state": {"method": "r²SCAN", "program": "our DFT code", "energy_above_hull_meV_per_atom": 139, "magnetic_order": "ferromagnetic", "kind_of_order_is_decided_in_this_method": false}, "notes_on_the_results": {"notes": ["The remaining notes are on the crystal's structure and ground state.", "The magnetic order is undecided, since the lowest states are too close to rank with confidence. DFT often gives a metal weak moments that the real one lacks, so this one's may not be real."]}, "run_times": {"this_property": ["Our DFT code, r²SCAN single point with Bader charges (19 atoms, 6×6×6 k-mesh, spin-polarised): 53 s on 16 vCPUs (Intel Xeon)."]}}